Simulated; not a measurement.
{"material": "amorphous Ge₂₂Si₁₆As₁₁S₄₃.₄Se₇.₇", "family": "chalcogenide glasses", "design": {"Ge": 22, "As": 11, "Sb": 0, "Si": 16, "Ga": 0, "chalcogens": {"S": 85, "Se": 15}}, "nominal_atomic_percent": {"Ge": 22, "Si": 16, "As": 11, "S": 43.35, "Se": 7.65}, "method": "One small cell of this glass, which a learned potential quenched from the melt. r²SCAN-D3 in the DFT code relaxed the atoms without spin, in a cell whose volume the potential had set, and HSE06 was run on the result. A gap lies between a cell's highest filled and lowest empty levels at Γ. The gap without tail states leaves about four orbitals per hundred atoms out of each band. The formation energy is from the elements' crystals, with no correction. The quench is many orders of magnitude faster than any real melt's, and the glass has no hydrogen or pores, so a deposited film may be denser or lighter. This composition may crystallise or unmix when it is really melted. In tests r²SCAN-D3 lowered the potential's resting cells by 20 to 75 meV/atom, so the potential's structures are approximate.", "check_against_measurements": "None of these values has been checked against measurements.", "atoms_in_the_cell": {"As": 8, "Ge": 18, "S": 35, "Se": 6, "Si": 13}, "shows_crystalline_order": false, "formation_energy_ev_per_atom": -0.313, "r2scan_gap_ev": 0.625, "r2scan_gap_without_tail_states_ev": 1.895, "hse06_gap_ev": 1.001, "hse06_gap_without_tail_states_ev": 2.361, "relaxation": {"converged": true, "steps": 40, "energy_change_ev": -3.583, "largest_force_left_ev_per_angstrom": 0.048}, "structure_from_the_learned_potential": {"cubic_cell_side_angstrom": 13.033, "positions_angstrom": {"As": [[6.611, 2.884, 3.845], [1.162, 6.058, 7.528], [9.23, 10.004, 1.376], [9.149, 8.045, 0.074], [4.481, 5.508, 3.175], [3.448, 7.576, 2.396], [4.347, 2.049, 4.386], [4.775, 12.984, 3.258]], "Ge": [[0.299, 7.181, 11.8], [11.589, 11.581, 4.082], [5.799, 8.385, 2.334], [9.175, 6.544, 4.171], [2.473, 11.673, 2.431], [11.529, 9.872, 2.141], [7.951, 7.105, 2.005], [7.203, 0.691, 2.738], [10.566, 2.418, 2.707], [5.656, 12.008, 5.446], [11.427, 7.077, 0.442], [1.284, 8.234, 6.327], [7.232, 1.791, 9.469], [11.99, 9.493, 8.688], [4.59, 4.132, 9.045], [1.189, 4.775, 5.359], [7.86, 1.991, 5.881], [3.201, 3.361, 2.468]], "S": [[7.652, 9.455, 7.451], [7.333, 1.0, 11.555], [0.737, 12.178, 10.738], [12.9, 2.772, 2.83], [7.668, 4.914, 1.358], [12.027, 7.69, 2.515], [5.859, 10.356, 1.183], [12.313, 1.555, 8.923], [11.907, 5.247, 4.867], [6.033, 9.721, 4.287], [4.803, 3.017, 0.744], [13.029, 10.376, 0.49], [12.238, 5.683, 10.36], [11.193, 0.063, 2.248], [0.406, 2.82, 6.413], [5.487, 0.534, 8.85], [1.876, 5.691, 12.702], [10.84, 7.757, 7.808], [0.845, 12.502, 4.168], [4.341, 6.476, 9.294], [3.648, 7.971, 6.154], [5.302, 6.292, 12.537], [10.852, 11.034, 7.481], [11.104, 4.851, 0.574], [1.703, 0.452, 1.144], [7.842, 12.816, 4.905], [7.16, 6.63, 5.38], [10.845, 12.914, 11.842], [10.314, 1.988, 5.131], [9.48, 9.079, 4.777], [9.919, 3.169, 10.964], [9.076, 0.966, 8.449], [11.221, 9.574, 10.815], [4.278, 4.473, 6.696], [10.384, 4.208, 7.741]], "Se": [[7.07, 4.073, 9.088], [1.27, 9.483, 8.511], [4.055, 12.562, 12.159], [3.103, 9.067, 11.963], [0.37, 2.626, 12.034], [6.466, 10.496, 10.678]], "Si": [[10.438, 2.505, 9.014], [3.489, 6.294, 7.399], [3.408, 7.096, 0.07], [5.578, 4.932, 1.145], [11.509, 3.551, 6.029], [11.699, 4.14, 11.683], [0.195, 0.745, 2.568], [4.897, 10.444, 12.332], [5.85, 12.699, 10.787], [7.421, 8.703, 5.479], [12.507, 0.847, 10.905], [9.723, 9.327, 6.931], [12.173, 11.237, 11.769]]}}, "structure_relaxed_by_dft": {"cubic_cell_side_angstrom": 13.033, "positions_angstrom": {"As": [[7.246, 2.721, 3.66], [0.791, 7.126, 7.823], [9.653, 9.645, 2.2], [9.601, 7.825, 0.835], [4.308, 5.312, 2.34], [3.567, 7.624, 2.098], [4.953, 2.233, 3.519], [5.146, 12.882, 3.352]], "Ge": [[0.174, 7.385, 11.595], [12.482, 10.897, 4.787], [5.932, 8.185, 1.915], [8.539, 5.092, 3.926], [2.964, 11.634, 2.369], [12.121, 9.605, 2.587], [7.825, 6.395, 1.8], [7.583, 0.365, 2.699], [11.196, 2.247, 3.255], [6.252, 11.569, 5.277], [11.921, 6.849, 0.693], [0.753, 9.084, 6.242], [6.836, 2.208, 9.715], [11.545, 9.951, 8.847], [4.517, 4.453, 8.222], [0.608, 5.265, 6.33], [8.29, 1.53, 5.866], [2.513, 4.063, 0.946]], "S": [[7.322, 8.822, 7.319], [7.071, 1.358, 11.768], [0.758, 12.213, 11.058], [0.423, 2.531, 3.735], [7.556, 4.617, 0.411], [12.817, 7.449, 2.655], [6.237, 10.153, 0.828], [11.8, 1.005, 9.036], [11.672, 5.109, 5.193], [6.231, 9.291, 4.092], [4.323, 3.273, 12.653], [0.191, 10.341, 0.707], [11.982, 5.697, 10.534], [11.665, 13.006, 2.694], [0.394, 3.257, 7.303], [5.086, 0.969, 9.12], [2.027, 5.942, 12.286], [10.703, 7.939, 8.233], [1.521, 12.061, 4.376], [4.59, 6.705, 8.039], [3.051, 9.009, 5.923], [5.42, 6.677, 12.077], [10.032, 11.08, 7.58], [11.434, 4.634, 0.861], [2.066, 0.569, 1.551], [8.437, 12.42, 4.717], [6.852, 6.037, 5.241], [10.894, 12.95, 12.352], [10.701, 1.641, 5.69], [9.555, 8.423, 4.989], [9.919, 2.996, 11.334], [8.553, 1.083, 8.773], [11.079, 9.792, 11.031], [2.613, 5.45, 5.332], [10.094, 4.089, 8.071]], "Se": [[6.691, 4.485, 9.307], [0.701, 10.498, 8.275], [4.108, 12.549, 12.389], [3.149, 9.266, 11.6], [0.442, 2.607, 11.832], [6.46, 10.874, 10.401]], "Si": [[10.177, 2.354, 9.319], [2.903, 7.064, 6.768], [3.531, 7.358, 12.776], [5.438, 4.913, 0.305], [11.452, 3.478, 6.555], [11.719, 4.096, 11.847], [0.627, 0.56, 3.074], [5.014, 10.468, 12.137], [5.728, 12.976, 10.898], [7.447, 8.049, 5.34], [12.387, 0.778, 11.091], [9.417, 9.126, 7.056], [12.202, 11.276, 12.128]]}}, "run_times": ["a learned potential's quench at 0.5 K/ps in LAMMPS, 4 melts to a run, 4 runs (399 to 401 atoms): 6,349 to 7,077 s each on 4 vCPUs (AMD EPYC).", "a learned potential's quench of 6 small cells in LAMMPS (78 atoms): 237 s on 4 vCPUs (AMD EPYC).", "r²SCAN-D3 relaxation, 6 runs (78 to 83 atoms): 43 to 391 s each on 16 vCPUs (AMD EPYC, Intel Xeon).", "r²SCAN-D3 single point, 6 runs (78 to 83 atoms): 9 to 33 s each on 16 vCPUs (AMD EPYC, Intel Xeon).", "HSE06 single point, 6 runs (78 to 83 atoms): 19 to 66 s each on 16 vCPUs (AMD EPYC, Intel Xeon)."]}